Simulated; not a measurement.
{"material": "Cmce P(010) on R-3m RbHoS₂(11-20)", "family": "junctions of semiconductors and insulators", "design": {"substrate": "RbHoS2", "film": "P", "fit": 1}, "method": "One abrupt interface between two stoichiometric slabs in vacuum, at 0 K, with the film strained to the substrate. Each crystal was relaxed beforehand in r²SCAN+rVV10 in VASP. The learned potential PET-MAD ranked its faces and endings, and with D3 chose the arrangement, and but for a ferromagnet set the film's thinning and inner displacements and each slab's far face, which DFT holds as they are. r²SCAN+rVV10 in our DFT code (PAW, 480 eV, dipole correction) relaxed up to 6 Å on each side of the interface, and the same atoms of each slab alone, for up to three pairs of endings. The values are those of the pair with the highest work of separation less what its two cuts cost in the potential. Band edges are those of the unstrained bulk crystals in HSE06, plus any spin–orbit shift from r²SCAN in VASP, lined up by the atoms' potentials in each slab's middle, and followed to the interface along any field there.", "check_against_measurements": {"summary": "The valence offsets were compared with published measurements on 103 pairs, whatever face was measured, and the conduction offsets on 40, many of them derived from measured gaps. They were 0.91 and 0.93 eV off (root mean square). Half of the valence offsets were within 0.38 eV, but 19 missed by over 1 eV, and the worst by 3.9 eV. Sorted afterwards, those with a face that is said to be made neutral by a partly filled plane, or with a warning of a field, did no better than predicting no change, and those with a gap of over 6 eV were about 1.2 eV off. The work and the dipole are unchecked. About a fifth of the library was added after this comparison: most of its magnets, ordered alloys and semimetals, every crystal of over 24 atoms, and those with Pr, Nd or a noble gas.", "properties": {"valence offset": {"bar": "missed, with a mean error in a change of 0.92 eV, against a bar of 0.35 and 1.76 for predicting no change", "least_change_taken_as_resolved": "0.95 eV"}, "conduction offset": {"bar": "missed, with a mean error in a change of 0.70 eV, against a bar of 0.35 and 1.42 for predicting no change", "least_change_taken_as_resolved": "0.95 eV"}}}, "known_limit": "Where our DFT code holds a lanthanide's 4f shell in the core, it uses pslibrary's PAW files with an added f projector. That projector was set by agreement with VASP, so a repeat in VASP isn't wholly independent. Our DFT code often warns that a k-mesh, which is shifted off Γ, lacks the crystal's symmetry. For 107 bulk crystals with that warning, the HSE06 gaps were within 0.1 eV of VASP's. Its effect on the slabs is untested.", "warnings": ["The 4f electrons of Ho are held in the core, as for a trivalent atom.", "Nothing tests whether the two crystals would react, or whether this interface could be grown. Other faces, endings or oxygen contents can give very different values."], "caution": "Some of these results are doubtful; see the notes after them.", "substrate": {"formula": "RbHoS2", "space_group": "R-3m", "lattice_lengths_A": [4.022, 4.022, 22.815], "face": "(11-20)", "cells_in_the_ending": 1, "outer_planes_before_relaxing": "RbHoS₂, RbHoS₂ at 2.0 Å", "hse06_gap_eV": 3.16, "spin_orbit_coupling_included": true, "bare_ionisation_energy_eV": 5.22, "bare_electron_affinity_eV": 2.06}, "film": {"formula": "P", "space_group": "Cmce", "lattice_lengths_A": [3.287, 10.659, 4.484], "face": "(010)", "cells_in_the_ending": 1, "outer_planes_before_relaxing": "P₂, P₂ at 2.1 Å", "hse06_gap_eV": 0.39, "spin_orbit_coupling_included": false, "bare_ionisation_energy_eV": 4.71, "bare_electron_affinity_eV": 4.32}, "fit": "7 cells of P(010) on 2 of RbHoS₂(11-20), with [20-1] along [1-10-1], in 106.0 Å² and 212 atoms; the film is strained by +4.8% and −2.0% in the plane and −0.9% along its normal", "values": {"valence_offset_eV": 1.14, "conduction_offset_eV": -1.62, "work_of_separation_J_per_m2": 0.39, "shortest_distance_across_A": 3.18, "interface_dipole_eV": 0.63, "alignment": "straddling (type I), with the lower conduction edge in P and the higher valence edge in P"}, "standard_errors": {}, "definitions": {"valence_offset_eV": "The film's valence edge less the substrate's.", "conduction_offset_eV": "The film's conduction edge less the substrate's.", "work_of_separation_J_per_m2": "The energy to part the interface into two relaxed slabs, with the film still strained.", "shortest_distance_across_A": "The shortest distance between an atom of the substrate and one of the film.", "interface_dipole_eV": "How far joining raises the film's levels against the substrate's, from where a common vacuum level puts them."}, "search": ["the learned potential PET-MAD, with D3's dispersion, relaxed 32 placings, and has a work of separation of 0.46 J/m² for this one", "RbHoS₂ ends, before relaxing and in one cell of its face, in RbHoS₂, RbHoS₂ at 2.0 Å", "P ends, before relaxing and in one cell of its face, in P₂, P₂ at 2.1 Å", "the potential has no spin, and was given Y in place of Ho"], "other_endings": [], "bonding": "shortest distance across 3.18 Å (P–S, the film's atom first); contacts within 1.17 times their covalent radii and 0.7 Å of both atoms' shortest: P–Ho 1.9 per nm² at 3.28 Å, P–Rb 3.8 per nm² at 3.34–3.43 Å", "structure": {"cell_A": [[2.322, 7.605, 0.0], [-11.612, 7.605, 0.0], [0.0, 0.0, 56.0]], "symbols": "Rb Ho S S Rb Ho S S Rb Ho S S Rb Ho S S Rb Ho S S Rb Ho S S Rb Ho S S Rb Ho S S Rb Ho S S Rb Ho S S Rb Ho S S Rb Ho S S Rb Ho S S Rb Ho S S Rb Ho S S Rb Ho S S Rb Ho S S Rb Ho S S P P P P P P P P P P P P P P P P P P P P P P P P P P P P P P P P P P P P P P P P P P P P P P P P P P P P P P P P P P P P P P P P P P P P P P P P P P P P P P P P P P P P P P P P P P P P P P P P P P P P P P P P P P P P P P P P P P P P P P P P P P P P P P P P P P P P P P P P P P P P", "substrate_atoms": 72, "positions_from_the_learned_potential_A": [[-11.61, 7.61, 6.64], [-2.32, 3.81, 7.34], [-2.15, 10.0, 6.93], [-0.17, 5.21, 6.93], [-1.16, 7.61, 8.9], [-10.45, 11.41, 8.86], [-1.11, 2.25, 9.04], [-3.53, 5.36, 9.04], [-11.61, 7.6, 11.05], [-2.32, 3.8, 11.09], [-2.31, 9.95, 11.01], [-0.01, 5.26, 11.01], [-1.16, 7.6, 13.06], [1.16, 3.8, 13.06], [-1.16, 2.34, 13.06], [-3.48, 5.27, 13.06], [2.32, 7.6, 15.07], [-2.32, 3.8, 15.07], [-2.32, 9.94, 15.07], [-0.0, 5.27, 15.07], [-1.16, 7.6, 17.08], [1.16, 3.8, 17.08], [-1.16, 2.34, 17.08], [-3.48, 5.27, 17.08], [-11.61, 7.6, 19.1], [-2.32, 3.81, 19.09], [-2.32, 9.94, 19.09], [-0.0, 5.27, 19.1], [-1.18, 7.6, 21.19], [1.16, 3.8, 21.24], [-1.16, 2.29, 21.13], [-3.5, 5.31, 21.13], [-4.64, 7.61, 23.34], [-2.34, 3.79, 22.96], [-2.22, 9.95, 23.1], [-0.15, 5.24, 23.09], [-4.64, 7.61, 6.64], [-6.97, 11.41, 7.34], [-9.12, 10.0, 6.93], [-7.13, 5.21, 6.93], [-8.13, 7.61, 8.9], [-5.8, 3.8, 8.86], [-5.76, 9.85, 9.04], [-8.18, 12.97, 9.04], [-4.64, 7.6, 11.05], [-6.97, 11.41, 11.09], [-9.28, 9.95, 11.01], [-6.97, 5.26, 11.01], [-8.13, 7.6, 13.06], [-3.48, 11.41, 13.06], [-5.81, 9.94, 13.06], [-8.13, 12.87, 13.06], [-4.64, 7.6, 15.07], [-6.97, 11.41, 15.07], [-9.29, 9.94, 15.07], [-6.97, 5.27, 15.07], [-8.13, 7.6, 17.08], [-3.48, 11.41, 17.08], [-5.81, 9.94, 17.08], [-8.13, 12.87, 17.08], [-4.64, 7.6, 19.13], [-6.97, 11.41, 19.09], [-9.29, 9.94, 19.1], [-6.97, 5.27, 19.09], [-8.11, 7.62, 21.19], [-5.81, 3.81, 21.23], [-5.79, 9.9, 21.13], [-8.14, 12.93, 21.13], [2.3, 7.6, 23.17], [-6.95, 11.43, 22.95], [-9.14, 9.98, 23.09], [-7.07, 5.27, 23.09], [-6.55, 11.55, 49.35], [-7.99, 5.98, 49.36], [-7.32, 11.41, 47.26], [-9.21, 12.64, 47.27], [-7.01, 13.19, 44.11], [-5.11, 11.96, 44.11], [-7.77, 13.05, 42.0], [-8.66, 11.02, 42.01], [-6.51, 11.56, 38.83], [-7.93, 5.99, 38.83], [-7.27, 11.42, 36.73], [-9.16, 12.65, 36.73], [-7.01, 13.19, 33.55], [-5.11, 11.96, 33.55], [-7.77, 13.05, 31.45], [-8.66, 11.02, 31.45], [-6.55, 11.51, 28.18], [-7.97, 5.93, 28.33], [-7.45, 11.37, 26.12], [-9.31, 12.65, 26.24], [-1.24, 9.38, 49.35], [-2.68, 3.81, 49.36], [-2.01, 9.24, 47.26], [-3.9, 10.46, 47.27], [-4.02, 3.41, 44.11], [-2.13, 2.18, 44.11], [-4.78, 3.27, 42.0], [-3.36, 8.84, 42.01], [-1.2, 9.39, 38.83], [-2.62, 3.81, 38.83], [-1.96, 9.24, 36.73], [-3.85, 10.47, 36.73], [-4.02, 3.41, 33.55], [-2.13, 2.18, 33.55], [-4.78, 3.27, 31.45], [-3.36, 8.84, 31.45], [-1.26, 9.42, 28.32], [-2.67, 3.84, 28.18], [-1.91, 9.27, 26.2], [-3.87, 10.43, 26.07], [-5.56, 8.29, 49.35], [-4.67, 10.33, 49.36], [-6.32, 8.15, 47.26], [-8.21, 9.38, 47.27], [-6.01, 9.93, 44.11], [-4.12, 8.7, 44.11], [-6.77, 9.79, 42.0], [-7.67, 7.76, 42.01], [-5.51, 8.3, 38.83], [-4.62, 10.33, 38.83], [-6.27, 8.16, 36.73], [-8.17, 9.39, 36.73], [-6.01, 9.93, 33.55], [-4.12, 8.7, 33.55], [-6.77, 9.79, 31.45], [-7.67, 7.76, 31.45], [-5.55, 8.29, 28.22], [-4.65, 10.32, 28.16], [-6.46, 8.13, 26.19], [-8.36, 9.32, 26.27], [-0.25, 6.12, 49.35], [0.64, 8.15, 49.36], [-1.02, 5.98, 47.26], [-2.9, 7.2, 47.27], [-0.7, 7.76, 44.11], [1.19, 6.53, 44.11], [-1.46, 7.62, 42.0], [-2.36, 5.58, 42.01], [-0.21, 6.13, 38.83], [0.69, 8.16, 38.83], [-0.96, 5.99, 36.73], [-2.86, 7.21, 36.73], [-0.7, 7.76, 33.55], [1.19, 6.53, 33.55], [-1.46, 7.62, 31.45], [-2.36, 5.58, 31.45], [-0.26, 6.12, 28.37], [0.62, 8.17, 28.39], [-0.88, 6.03, 26.24], [-2.78, 7.23, 26.18], [-4.56, 5.03, 49.35], [-3.67, 7.07, 49.36], [-5.33, 4.89, 47.26], [-7.22, 6.12, 47.27], [-5.02, 6.67, 44.11], [-3.12, 5.44, 44.11], [-5.78, 6.53, 42.0], [-6.67, 4.5, 42.01], [-4.52, 5.04, 38.83], [-3.62, 7.07, 38.83], [-5.28, 4.9, 36.73], [-7.17, 6.13, 36.73], [-5.02, 6.67, 33.55], [-3.12, 5.44, 33.55], [-5.78, 6.53, 31.45], [-6.67, 4.5, 31.45], [-4.58, 5.03, 28.15], [-3.68, 7.06, 28.21], [-5.38, 4.91, 26.06], [-7.33, 6.08, 26.21], [0.75, 2.86, 49.35], [-9.98, 12.5, 49.36], [-0.02, 2.72, 47.26], [-1.91, 3.95, 47.27], [0.29, 4.5, 44.11], [-9.43, 10.88, 44.11], [-0.47, 4.36, 42.0], [-1.37, 2.32, 42.01], [0.79, 2.87, 38.83], [-9.92, 12.51, 38.83], [0.03, 2.73, 36.73], [-1.86, 3.95, 36.73], [0.29, 4.5, 33.55], [-9.43, 10.88, 33.55], [-0.47, 4.36, 31.45], [-1.37, 2.32, 31.45], [0.73, 2.86, 28.36], [-9.97, 12.49, 28.36], [0.08, 2.7, 26.23], [-1.79, 3.98, 26.12], [-9.87, 7.21, 49.35], [-8.98, 9.24, 49.36], [-10.64, 7.06, 47.26], [-0.91, 0.69, 47.27], [-10.32, 8.85, 44.11], [-8.43, 7.62, 44.11], [-11.08, 8.7, 42.0], [1.95, 6.67, 42.01], [-9.83, 7.22, 38.83], [-8.93, 9.25, 38.83], [-10.59, 7.07, 36.73], [-0.87, 0.69, 36.73], [-10.32, 8.85, 33.55], [-8.43, 7.62, 33.55], [-11.08, 8.7, 31.45], [1.95, 6.67, 31.45], [-9.86, 7.18, 28.39], [-8.98, 9.23, 28.4], [-10.65, 7.05, 26.31], [-0.91, 0.7, 26.32]], "relaxed_positions_A": [[-11.61, 7.61, 6.64], [-2.32, 3.81, 7.34], [-2.15, 10.0, 6.93], [-0.17, 5.21, 6.93], [-1.16, 7.61, 8.9], [-10.45, 11.41, 8.86], [-1.11, 2.25, 9.04], [-3.53, 5.36, 9.04], [-11.61, 7.6, 11.05], [-2.32, 3.8, 11.09], [-2.31, 9.95, 11.01], [-0.01, 5.26, 11.01], [-1.16, 7.6, 13.06], [1.16, 3.8, 13.06], [-1.16, 2.34, 13.06], [-3.48, 5.27, 13.06], [2.32, 7.6, 15.07], [-2.32, 3.8, 15.07], [-2.32, 9.94, 15.07], [0.0, 5.27, 15.07], [-1.16, 7.6, 17.08], [1.16, 3.8, 17.08], [-1.16, 2.34, 17.08], [-3.48, 5.27, 17.08], [-11.61, 7.61, 19.07], [-2.32, 3.81, 19.04], [-2.32, 9.96, 19.09], [0.0, 5.25, 19.09], [-1.18, 7.6, 21.18], [1.16, 3.8, 21.21], [-1.15, 2.3, 21.08], [-3.5, 5.31, 21.09], [-4.64, 7.6, 23.28], [-2.33, 3.8, 22.85], [-2.21, 9.99, 23.09], [-0.15, 5.21, 23.08], [-4.64, 7.61, 6.64], [-6.97, 11.41, 7.34], [-9.12, 10.0, 6.93], [-7.13, 5.21, 6.93], [-8.13, 7.61, 8.9], [-5.8, 3.8, 8.86], [-5.76, 9.85, 9.04], [-8.18, 12.97, 9.04], [-4.64, 7.6, 11.05], [-6.97, 11.41, 11.09], [-9.28, 9.95, 11.01], [-6.97, 5.26, 11.01], [-8.13, 7.6, 13.06], [-3.48, 11.41, 13.06], [-5.81, 9.94, 13.06], [-8.13, 12.87, 13.06], [-4.64, 7.6, 15.07], [-6.97, 11.41, 15.07], [-9.29, 9.94, 15.07], [-6.97, 5.27, 15.07], [-8.13, 7.6, 17.08], [-3.48, 11.41, 17.08], [-5.81, 9.94, 17.08], [-8.13, 12.87, 17.08], [-4.65, 7.61, 19.09], [-6.97, 11.4, 19.04], [-9.29, 9.96, 19.09], [-6.97, 5.26, 19.09], [-8.11, 7.61, 21.18], [-5.81, 3.8, 21.2], [-5.78, 9.9, 21.09], [-8.14, 12.92, 21.08], [2.31, 7.6, 23.12], [-6.96, 11.42, 22.85], [-9.14, 10.01, 23.09], [-7.08, 5.23, 23.09], [-6.59, 11.54, 49.4], [-8.03, 5.97, 49.4], [-7.36, 11.4, 47.31], [-9.24, 12.63, 47.32], [-7.04, 13.18, 44.16], [-5.15, 11.95, 44.16], [-7.8, 13.04, 42.05], [-8.7, 11.01, 42.05], [-6.55, 11.55, 38.88], [-7.97, 5.98, 38.88], [-7.31, 11.41, 36.77], [-9.2, 12.64, 36.77], [-7.04, 13.18, 33.6], [-5.15, 11.95, 33.6], [-7.8, 13.04, 31.49], [-8.7, 11.01, 31.5], [-6.55, 11.5, 28.17], [-7.96, 5.93, 28.32], [-7.44, 11.37, 26.09], [-9.3, 12.65, 26.21], [-1.28, 9.37, 49.4], [-2.72, 3.8, 49.4], [-2.05, 9.23, 47.31], [-3.94, 10.46, 47.32], [-4.06, 3.41, 44.16], [-2.17, 2.18, 44.16], [-4.82, 3.26, 42.05], [-3.39, 8.83, 42.05], [-1.24, 9.38, 38.88], [-2.66, 3.81, 38.88], [-2.0, 9.24, 36.77], [-3.89, 10.46, 36.77], [-4.06, 3.41, 33.6], [-2.17, 2.18, 33.6], [-4.82, 3.26, 31.49], [-3.39, 8.83, 31.5], [-1.28, 9.43, 28.32], [-2.69, 3.85, 28.17], [-1.9, 9.26, 26.17], [-3.86, 10.42, 26.03], [-5.6, 8.28, 49.4], [-4.71, 10.32, 49.4], [-6.36, 8.14, 47.31], [-8.25, 9.37, 47.32], [-6.05, 9.92, 44.16], [-4.16, 8.69, 44.16], [-6.81, 9.78, 42.05], [-7.71, 7.75, 42.05], [-5.55, 8.29, 38.88], [-4.65, 10.32, 38.88], [-6.31, 8.15, 36.77], [-8.2, 9.38, 36.77], [-6.05, 9.92, 33.6], [-4.16, 8.69, 33.6], [-6.81, 9.78, 31.49], [-7.71, 7.75, 31.5], [-5.55, 8.29, 28.2], [-4.64, 10.32, 28.15], [-6.45, 8.13, 26.15], [-8.35, 9.33, 26.22], [-0.29, 6.11, 49.4], [0.6, 8.14, 49.4], [-1.05, 5.97, 47.31], [-2.94, 7.2, 47.32], [-0.74, 7.75, 44.16], [1.15, 6.52, 44.16], [-1.5, 7.61, 42.05], [-2.4, 5.58, 42.05], [-0.24, 6.12, 38.88], [0.65, 8.15, 38.88], [-1.0, 5.98, 36.77], [-2.9, 7.2, 36.77], [-0.74, 7.75, 33.6], [1.15, 6.52, 33.6], [-1.5, 7.61, 31.49], [-2.4, 5.58, 31.5], [-0.26, 6.12, 28.36], [0.62, 8.18, 28.36], [-0.89, 6.03, 26.21], [-2.8, 7.22, 26.15], [-4.6, 5.03, 49.4], [-3.71, 7.06, 49.4], [-5.37, 4.88, 47.31], [-7.25, 6.11, 47.32], [-5.05, 6.67, 44.16], [-3.16, 5.44, 44.16], [-5.81, 6.52, 42.05], [-6.71, 4.49, 42.05], [-4.56, 5.04, 38.88], [-3.66, 7.07, 38.88], [-5.32, 4.89, 36.77], [-7.21, 6.12, 36.77], [-5.05, 6.67, 33.6], [-3.16, 5.44, 33.6], [-5.81, 6.52, 31.49], [-6.71, 4.49, 31.5], [-4.6, 5.03, 28.14], [-3.67, 7.05, 28.2], [-5.39, 4.91, 26.03], [-7.34, 6.09, 26.18], [0.71, 2.85, 49.4], [-10.02, 12.49, 49.4], [-0.06, 2.71, 47.31], [-1.95, 3.94, 47.32], [0.25, 4.49, 44.16], [-9.46, 10.87, 44.16], [-0.51, 4.35, 42.05], [-1.4, 2.32, 42.05], [0.75, 2.86, 38.88], [-9.96, 12.5, 38.88], [-0.01, 2.72, 36.77], [-1.9, 3.95, 36.77], [0.25, 4.49, 33.6], [-9.46, 10.87, 33.6], [-0.51, 4.35, 31.49], [-1.4, 2.32, 31.5], [0.72, 2.87, 28.35], [-9.97, 12.5, 28.35], [0.07, 2.7, 26.2], [-1.8, 3.98, 26.08], [-9.91, 7.2, 49.4], [-9.02, 9.23, 49.4], [-10.68, 7.06, 47.31], [-0.95, 0.68, 47.32], [-10.36, 8.84, 44.16], [-8.47, 7.61, 44.16], [-11.12, 8.69, 42.05], [1.91, 6.66, 42.05], [-9.86, 7.21, 38.88], [-8.97, 9.24, 38.88], [-10.62, 7.06, 36.77], [-0.91, 0.69, 36.77], [-10.36, 8.84, 33.6], [-8.47, 7.61, 33.6], [-11.12, 8.69, 31.49], [1.91, 6.66, 31.5], [-9.86, 7.18, 28.37], [-8.98, 9.24, 28.38], [-10.65, 7.05, 26.27], [-0.9, 0.7, 26.27]], "largest_force_eV_per_A": 0.078}, "notes_on_the_results": {"warnings": ["r²SCAN all but closes P's gap, so its edges are less sure."]}, "run_times": ["structure search with the learned potential PET-MAD and D3 (212 atoms): 419 s on 16 vCPUs (AMD EPYC).", "r²SCAN+rVV10 potentials and edges of a bulk crystal in our DFT code, 2 runs (4 atoms): 5 to 6 s each on 16 vCPUs (AMD EPYC).", "HSE06 band edges of a bulk crystal in our DFT code (4 atoms): 28 s on 16 vCPUs (Intel Xeon).", "HSE06 band edges of a bulk crystal in our DFT code (4 atoms): 7 s on 16 vCPUs (AMD EPYC).", "r²SCAN+rVV10 relaxation of a slab in our DFT code, 3 runs (72 to 212 atoms): 87 to 461 s each on 16 vCPUs (AMD EPYC, Intel Xeon).", "r²SCAN+rVV10 single point of a slab in our DFT code, 3 runs (72 to 212 atoms): 69 to 252 s each on 16 vCPUs (AMD EPYC)."]}